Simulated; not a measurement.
{"material": "Pm-3m TbHg(110) on F-43m DyNiSb(110)", "family": "metals on semiconductors and insulators", "design": {"substrate": "DyNiSb", "film": "TbHg", "fit": 1}, "method": "One abrupt interface between two stoichiometric slabs in vacuum, at 0 K, with the film strained to the substrate. Indices are on the axes of each space group's standard setting. Each crystal was relaxed beforehand in r²SCAN+rVV10 in VASP. The learned potential PET-MAD ranked its faces and endings, and with D3 chose the arrangement, and but for magnetic metals and some other magnets set the film's thinning and inner displacements and each slab's far face, which DFT holds as they are. r²SCAN+rVV10 in our DFT code (PAW, 480 eV, dipole correction) relaxed up to 6 Å on each side of the interface, and the same atoms of each slab alone, for up to three pairs of endings. The values are those of the pair with the highest work of separation less the cost of its two cuts, which is the potential's less what the bare slabs gain in DFT. Band edges are those of the unstrained bulk crystals in HSE06, plus any spin–orbit shift from r²SCAN in VASP, lined up by the atoms' potentials in each slab's middle, and followed to the interface along any field there.", "check_against_measurements": {"summary": "The barriers were compared with published measurements on 249 pairs, whatever face was measured and with a pair's two barriers related by its measured gap, and were 0.45 eV off for electrons and 0.53 for holes (root mean square), with the largest misses on wide gaps. Their differences between two substrates under one metal beat predicting none, though for electrons only narrowly without the gaps of over 5 eV, but those between two metals on one substrate didn't: they were 0.44 eV off against 0.38, though 70% of those measured at 0.2 eV or more had the right sign. The works were compared with those of 62 pairs, mostly from liquid drops on ceramics or glass and then raised by 28% (the median by which the solid metals' calculated surface energies exceed their liquids' measured surface tensions), and were 0.76 J/m² too high on average, most of all on nitrides, SiC and diamond, and their differences were worse than predicting none (1.04 against 0.54 J/m²). The dipole is unchecked. Where two metals' barriers were calculated to differ by 0.65 eV or more, the measured difference was typically a third of that, so a ranking of metals is the calculation's, and may not hold in real contacts. The 25 electron barriers that were calculated at 0.6 eV or less, with 1.5 eV or more for holes, were 0.5 eV too low on average. About a fifth of the library was added after this comparison: most of its magnets, ordered alloys and semimetals, every crystal of over 24 atoms, and those with Pr, Nd or a noble gas. Eleven electron barriers with those metals, seven of them Cr's, were then 0.77 eV off, or 0.43 without Cr on BN, which was 2.2 eV too low. Three more were stopped unfinished.", "properties": {"electron barrier": {"bar": "missed, with an error in a change of substrate of 0.63 eV, against a bar of 0.40 and 1.31 for predicting no change", "least_change_taken_as_resolved": "0.65 eV"}, "hole barrier": {"bar": "missed, with an error in a change of substrate of 0.80 eV, against a bar of 0.40 and 1.71 for predicting no change", "least_change_taken_as_resolved": "0.8 eV"}}, "failed": {"a barrier's change between two metals on one substrate": "an error of 0.44 eV, against a bar of 0.40 and 0.38 for predicting no change", "work of separation": "an error in a change of 1.04 J/m², against a bar of 0.45 and 0.54 for predicting no change"}}, "known_limit": "Against measurements of liquid metals on crystals with a gap, this method's works of separation did worse than predicting no change. They are those of ideal, clean faces, and can be many times the measured ones, above all on diamond, SiC and nitrides. Where our DFT code holds a lanthanide's 4f shell in the core, it uses pslibrary's PAW files with an added f projector. That projector was set by agreement with VASP, so a repeat in VASP isn't wholly independent.", "warnings": ["The 4f electrons of Tb and Dy are held in the core, as for a trivalent atom, by pslibrary's PAW files with an added f projector that was set by agreement with VASP.", "Nothing tests how far the two crystals would react in time, or whether this interface could be grown. Other faces, endings or oxygen contents can give very different values."], "substrate": {"formula": "DyNiSb", "space_group": "F-43m", "lattice_lengths_A": [6.294, 6.294, 6.294], "face": "(110)", "cells_in_the_ending": 1, "outer_planes_before_relaxing": "DyNiSb, DyNiSb at 2.2 Å", "on_the_relaxed_bare_face": "each element's outermost atom lies at a depth of 0.0 Å for Sb, 0.1 Å for Dy and 0.3 Å for Ni", "hse06_gap_eV": 0.43, "r2scan_rvv10_gap_without_spin_orbit_coupling_eV": 0.41, "spin_orbit_coupling_included": true, "bare_ionisation_energy_eV": 3.86, "bare_electron_affinity_eV": 3.43}, "film": {"formula": "TbHg", "space_group": "Pm-3m", "lattice_lengths_A": [3.695, 3.695, 3.695], "face": "(110)", "cells_in_the_ending": 1, "outer_planes_before_relaxing": "TbHg, TbHg at 2.6 Å", "on_the_relaxed_bare_face": "each element's outermost atom lies at a depth of 0.0 Å for Tb and 0.1 Å for Hg", "note": "The lattice lengths are the unstrained crystal's, and the bare levels the strained film's.", "bare_work_function_eV": 3.7}, "fit": "3 cells of TbHg(110) on 2 of DyNiSb(110), with [1-11] along [001], in 56.0 Å² and 90 atoms; the film is strained by −1.7% and −1.7% in the plane and +1.6% along its normal", "values": {"electron_barrier_eV": 0.14, "hole_barrier_eV": 0.29, "work_of_separation_J_per_m2": 2.09, "shortest_distance_across_A": 2.74, "interface_dipole_eV": 0.13}, "standard_errors": {}, "definitions": {"electron_barrier_eV": "The substrate's conduction edge less the Fermi level.", "hole_barrier_eV": "The Fermi level less the substrate's valence edge.", "work_of_separation_J_per_m2": "The energy to part the interface into two relaxed slabs, with the film still strained.", "shortest_distance_across_A": "The shortest distance between an atom of the substrate and one of the film.", "interface_dipole_eV": "How far joining raises the film's levels against the substrate's, from where a common vacuum level puts them."}, "search": ["the learned potential PET-MAD, with D3's dispersion, relaxed 32 placings, and has a work of separation of 2.12 J/m² for this one", "DyNiSb ends, before relaxing and in one cell of its face, in DyNiSb, DyNiSb at 2.2 Å", "TbHg ends, before relaxing and in one cell of its face, in TbHg, TbHg at 2.6 Å", "the potential has no spin, and was given Y in place of Dy and Y in place of Tb"], "other_endings": [], "bonding": "shortest distance across 2.74 Å (Hg–Ni, the film's atom first); contacts within 1.17 times their covalent radii and 0.7 Å of both atoms' shortest: Hg–Ni 3.6 per nm² at 2.74–2.86 Å, Tb–Ni 3.6 per nm² at 2.84–3.15 Å, Tb–Sb 5.4 per nm² at 3.06–3.29 Å, Hg–Sb 1.8 per nm² at 3.06 Å, Hg–Dy 7.1 per nm² at 3.09–3.46 Å, Tb–Dy 3.6 per nm² at 3.18–3.37 Å", "structure": {"cell_A": [[0.0, 6.294, 0.0], [-8.901, 0.0, 0.0], [0.0, 0.0, 48.0]], "symbols": "Dy Ni Sb Dy Ni Sb Dy Ni Sb Dy Ni Sb Dy Ni Sb Dy Ni Sb Dy Ni Sb Dy Ni Sb Dy Ni Sb Dy Ni Sb Dy Ni Sb Dy Ni Sb Dy Ni Sb Dy Ni Sb Dy Ni Sb Dy Ni Sb Dy Ni Sb Dy Ni Sb Dy Ni Sb Dy Ni Sb Tb Hg Tb Hg Tb Hg Tb Hg Tb Hg Tb Hg Tb Hg Tb Hg Tb Hg Tb Hg Tb Hg Tb Hg Tb Hg Tb Hg Tb Hg", "substrate_atoms": 60, "positions_from_the_learned_potential_A": [[-2.23, 3.19, 7.39], [-4.45, 1.51, 7.58], [-2.23, 0.06, 7.33], [-4.45, 6.29, 9.64], [-2.23, 4.7, 9.64], [-0.0, 3.16, 9.62], [-2.23, 3.15, 11.87], [-0.0, 1.57, 11.87], [-2.23, 0.0, 11.87], [-4.45, 0.0, 14.1], [-2.23, 4.72, 14.1], [-4.45, 3.15, 14.1], [-2.23, 3.15, 16.32], [-4.45, 1.57, 16.32], [-2.23, 0.0, 16.32], [-4.45, 0.0, 18.55], [-2.23, 4.72, 18.55], [-4.45, 3.15, 18.55], [-2.23, 3.15, 20.77], [-4.45, 1.57, 20.77], [-2.23, 0.0, 20.77], [-4.44, 6.28, 22.98], [-2.22, 4.71, 23.01], [-4.45, 3.14, 23.01], [-2.21, 3.17, 25.25], [-4.45, 1.56, 25.19], [-2.24, 6.29, 25.26], [-4.53, 6.25, 27.44], [-2.15, 4.81, 27.61], [-4.4, 3.11, 27.39], [-6.68, 3.19, 7.39], [-0.0, 1.51, 7.58], [-6.68, 0.06, 7.33], [-8.9, 6.29, 9.64], [-6.68, 4.7, 9.64], [-4.45, 3.16, 9.62], [-6.68, 3.15, 11.87], [-4.45, 1.57, 11.87], [-6.68, 0.0, 11.87], [0.0, 0.0, 14.1], [-6.68, 4.72, 14.1], [0.0, 3.15, 14.1], [-6.68, 3.15, 16.32], [0.0, 1.57, 16.32], [-6.68, 0.0, 16.32], [0.0, 0.0, 18.55], [-6.68, 4.72, 18.55], [0.0, 3.15, 18.55], [-6.68, 3.15, 20.77], [0.0, 1.57, 20.77], [-6.68, 0.0, 20.77], [-0.01, 0.01, 23.0], [-6.68, 4.72, 23.0], [-0.0, 3.16, 22.99], [-6.68, 3.16, 25.24], [-0.0, 1.58, 25.2], [-6.67, 6.29, 25.2], [-8.83, 0.12, 27.43], [-6.71, 4.65, 27.56], [-0.01, 3.24, 27.5], [-6.2, 3.11, 40.66], [-6.2, 6.25, 40.67], [-4.71, 5.2, 37.99], [-7.68, 4.16, 38.04], [-6.19, 3.1, 35.36], [-6.19, 6.25, 35.36], [-4.7, 5.29, 32.63], [-7.57, 4.12, 32.66], [-6.25, 3.05, 29.81], [-6.42, 6.15, 29.94], [-0.27, 5.2, 40.66], [-0.27, 2.05, 40.67], [-7.68, 1.0, 37.99], [-1.75, 6.26, 38.04], [-0.26, 5.2, 35.36], [-0.26, 2.06, 35.36], [-7.64, 0.96, 32.75], [-1.75, 6.26, 32.74], [-0.45, 4.85, 30.19], [-0.04, 1.7, 30.25], [-3.24, 1.01, 40.66], [-3.24, 4.15, 40.67], [-1.75, 3.1, 37.99], [-4.72, 2.06, 38.04], [-3.23, 1.01, 35.36], [-3.23, 4.15, 35.36], [-1.76, 3.1, 32.82], [-4.72, 2.13, 32.6], [-2.94, 1.69, 29.88], [-3.4, 4.85, 30.02]], "relaxed_positions_A": [[-2.23, 3.19, 7.39], [-4.45, 1.51, 7.58], [-2.23, 0.06, 7.33], [-4.45, 6.29, 9.64], [-2.23, 4.7, 9.64], [-0.0, 3.16, 9.62], [-2.23, 3.15, 11.87], [0.0, 1.57, 11.87], [-2.23, 0.0, 11.87], [-4.45, 0.0, 14.1], [-2.23, 4.72, 14.1], [-4.45, 3.15, 14.1], [-2.23, 3.15, 16.32], [-4.45, 1.57, 16.32], [-2.23, 0.0, 16.32], [-4.45, 0.0, 18.55], [-2.23, 4.72, 18.55], [-4.45, 3.15, 18.55], [-2.23, 3.15, 20.77], [-4.45, 1.57, 20.77], [-2.23, 0.0, 20.77], [-4.44, 6.28, 22.99], [-2.22, 4.71, 23.0], [-4.45, 3.13, 23.0], [-2.22, 3.16, 25.23], [-4.45, 1.53, 25.19], [-2.23, 6.29, 25.26], [-4.53, 6.21, 27.44], [-2.15, 4.81, 27.55], [-4.39, 3.07, 27.37], [-6.68, 3.19, 7.39], [-0.0, 1.51, 7.58], [-6.68, 0.06, 7.33], [-8.9, 6.29, 9.64], [-6.68, 4.7, 9.64], [-4.45, 3.16, 9.62], [-6.68, 3.15, 11.87], [-4.45, 1.57, 11.87], [-6.68, 0.0, 11.87], [0.0, 0.0, 14.1], [-6.68, 4.72, 14.1], [0.0, 3.15, 14.1], [-6.68, 3.15, 16.32], [0.0, 1.57, 16.32], [-6.68, 0.0, 16.32], [0.0, 0.0, 18.55], [-6.68, 4.72, 18.55], [0.0, 3.15, 18.55], [-6.68, 3.15, 20.77], [0.0, 1.57, 20.77], [-6.68, 0.0, 20.77], [-0.01, -0.0, 23.0], [-6.68, 4.72, 23.0], [0.0, 3.15, 22.99], [-6.68, 3.13, 25.22], [0.0, 1.56, 25.2], [-6.68, 6.28, 25.2], [-8.83, 0.12, 27.43], [-6.71, 4.65, 27.5], [-0.01, 3.25, 27.45], [-6.23, 3.16, 40.59], [-6.22, 6.31, 40.59], [-4.73, 5.25, 37.91], [-7.7, 4.22, 37.96], [-6.21, 3.16, 35.28], [-6.21, 6.31, 35.28], [-4.72, 5.39, 32.56], [-7.57, 4.19, 32.64], [-6.21, 3.11, 29.83], [-6.41, 6.18, 29.9], [-0.29, 5.26, 40.59], [-0.29, 2.11, 40.59], [-7.7, 1.06, 37.91], [-1.77, 6.32, 37.96], [-0.28, 5.26, 35.28], [-0.28, 2.11, 35.28], [-7.69, 1.04, 32.68], [-1.79, 6.3, 32.67], [-0.4, 4.88, 30.17], [-0.02, 1.75, 30.12], [-3.26, 1.07, 40.59], [-3.26, 4.21, 40.59], [-1.77, 3.16, 37.91], [-4.74, 2.12, 37.96], [-3.25, 1.07, 35.28], [-3.25, 4.21, 35.28], [-1.81, 3.16, 32.73], [-4.76, 2.23, 32.67], [-2.96, 1.55, 29.92], [-3.35, 4.72, 30.01]], "largest_force_eV_per_A": 0.037}, "run_times": ["structure search with the learned potential PET-MAD and D3 (90 atoms): 95 s on 16 vCPUs (AMD EPYC).", "r²SCAN+rVV10 potentials and edges of a bulk crystal in our DFT code (3 atoms): 6 s on 16 vCPUs (AMD EPYC).", "HSE06 band edges of a bulk crystal in our DFT code (3 atoms): 20 s on 16 vCPUs (AMD EPYC).", "r²SCAN+rVV10 relaxation of a slab in our DFT code, 3 runs (30 to 90 atoms): 46 to 376 s each on 16 vCPUs (AMD EPYC, Intel Xeon).", "r²SCAN+rVV10 single point of a slab in our DFT code, 3 runs (30 to 90 atoms): 44 to 307 s each on 16 vCPUs (AMD EPYC)."]}